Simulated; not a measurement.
{"formula": "Rh2SnSi", "space_group": "P2_1/c", "property": "Bader charges", "method": {"name": "r²SCAN, with Bader's analysis of the density", "program": "our DFT code", "known_error": "In our tests on over 100 crystals, our DFT code's and VASP's mean charges of an element differed by 0.01 e in the median, and by about 0.3 e at most, in perchlorates, where our DFT code's match a calculation with all the electrons."}, "notes": ["Sites are numbered by element in the order of the structure's list, and are given only where an element's atoms differ by 0.05 e or more.", "A Bader charge is not an oxidation state: in a salt it's usually smaller, and in an alloy it also counts how the atoms share the space.", "Our own script averages the atoms' charges, and gives any maximum of the density on a bond between two like atoms of a non-metal or metalloid to those atoms.", "Electrons between the atoms, as in an electride, count as an atom's unless the density has a maximum there.", "The values leave out spin–orbit coupling."], "structure": {"cell": {"a": 7.162, "b": 6.35, "c": 5.648, "beta": 90.12}, "sites": [["Rh", "4e", 0.0912, 0.2072, 0.0069], ["Rh", "4e", 0.3199, 0.7152, 0.4876], ["Sn", "4e", 0.3829, 0.102, 0.291], ["Si", "4e", 0.1131, 0.5533, 0.1925]], "relaxed_in": "r²SCAN", "starting_structure": "a guess, made by putting other elements into another crystal's structure, and relaxing or resizing it with learned potentials"}, "values": {"mean_charges_e": {"Rh": -0.78, "Sn": 0.68, "Si": 0.88}, "charges_of_unlike_sites_e": {"Rh1": -0.83, "Rh2": -0.74}, "mean_basin_volumes_Å3": {"Rh": 17.7, "Sn": 17.8, "Si": 11.0}}, "ground_state": {"method": "r²SCAN", "program": "our DFT code", "energy_above_hull_meV_per_atom": 0, "magnetic_order": "none"}, "run_times": {"this_property": ["Our DFT code, r²SCAN single point with Bader charges (16 atoms, 360 k-points): 28 s on 16 vCPUs (Intel Xeon)."]}}